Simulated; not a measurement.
{"material": "Pm-3m YMg(110) on P-3m1 Ge₂Sb₂Te₅(0001)", "family": "metals on semiconductors and insulators", "design": {"substrate": "Ge2Sb2Te5", "film": "YMg", "fit": 1}, "method": "One abrupt interface between two stoichiometric slabs in vacuum, at 0 K, with the film strained to the substrate. Indices are on the axes of each space group's standard setting. Each crystal was relaxed beforehand in r²SCAN+rVV10 in VASP. The learned potential PET-MAD ranked its faces and endings, and with D3 chose the arrangement, and but for magnetic metals and some other magnets set the film's thinning and inner displacements and each slab's far face, which DFT holds as they are. r²SCAN+rVV10 in our DFT code (PAW, 480 eV, dipole correction) relaxed up to 6 Å on each side of the interface, and the same atoms of each slab alone, for up to three pairs of endings. The values are those of the pair with the highest work of separation less the cost of its two cuts, which is the potential's less what the bare slabs gain in DFT. Band edges are those of the unstrained bulk crystals in HSE06, plus any spin–orbit shift from r²SCAN in VASP, lined up by the atoms' potentials in each slab's middle, and followed to the interface along any field there.", "check_against_measurements": {"summary": "The barriers were compared with published measurements on 249 pairs, whatever face was measured and with a pair's two barriers related by its measured gap, and were 0.45 eV off for electrons and 0.53 for holes (root mean square), with the largest misses on wide gaps. Their differences between two substrates under one metal beat predicting none, though for electrons only narrowly without the gaps of over 5 eV, but those between two metals on one substrate didn't: they were 0.44 eV off against 0.38, though 70% of those measured at 0.2 eV or more had the right sign. The works were compared with those of 62 pairs, mostly from liquid drops on ceramics or glass and then raised by 28% (the median by which the solid metals' calculated surface energies exceed their liquids' measured surface tensions), and were 0.76 J/m² too high on average, most of all on nitrides, SiC and diamond, and their differences were worse than predicting none (1.04 against 0.54 J/m²). The dipole is unchecked. Where two metals' barriers were calculated to differ by 0.65 eV or more, the measured difference was typically a third of that, so a ranking of metals is the calculation's, and may not hold in real contacts. The 25 electron barriers that were calculated at 0.6 eV or less, with 1.5 eV or more for holes, were 0.5 eV too low on average. About a fifth of the library was added after this comparison: most of its magnets, ordered alloys and semimetals, every crystal of over 24 atoms, and those with Pr, Nd or a noble gas. Eleven electron barriers with those metals, seven of them Cr's, were then 0.77 eV off, or 0.43 without Cr on BN, which was 2.2 eV too low. Three more were stopped unfinished.", "properties": {"electron barrier": {"bar": "missed, with an error in a change of substrate of 0.63 eV, against a bar of 0.40 and 1.31 for predicting no change", "least_change_taken_as_resolved": "0.65 eV"}, "hole barrier": {"bar": "missed, with an error in a change of substrate of 0.80 eV, against a bar of 0.40 and 1.71 for predicting no change", "least_change_taken_as_resolved": "0.8 eV"}}, "failed": {"a barrier's change between two metals on one substrate": "an error of 0.44 eV, against a bar of 0.40 and 0.38 for predicting no change", "work of separation": "an error in a change of 1.04 J/m², against a bar of 0.45 and 0.54 for predicting no change"}}, "known_limit": "Against measurements of liquid metals on crystals with a gap, this method's works of separation did worse than predicting no change. They are those of ideal, clean faces, and can be many times the measured ones, above all on diamond, SiC and nitrides.", "warnings": ["Spin–orbit coupling may close or invert Ge₂Sb₂Te₅'s gap, which these edges don't allow for, so they may be out by a few tenths of an eV.", "Ge₂Sb₂Te₅ is a small ordered cell, which stands for a crystal whose mixed atoms are usually disordered. Its gap and band edges may differ from a random one's by a few tenths of an eV.", "Nothing tests how far the two crystals would react in time, or whether this interface could be grown. Other faces, endings or oxygen contents can give very different values."], "caution": "Some of these results are doubtful; see the notes after them.", "substrate": {"formula": "Ge2Sb2Te5", "space_group": "P-3m1", "lattice_lengths_A": [4.243, 4.243, 17.33], "face": "(0001)", "cells_in_the_ending": 1, "outer_planes_before_relaxing": "Te, Sb at 1.7 Å", "on_the_relaxed_bare_face": "each element's outermost atom lies at a depth of 0.0 Å for Te, 1.7 Å for Sb and 5.4 Å for Ge", "hse06_gap_eV": 0.33, "r2scan_rvv10_gap_without_spin_orbit_coupling_eV": 0.37, "spin_orbit_coupling_included": true, "bare_ionisation_energy_eV": 4.66, "bare_electron_affinity_eV": 4.33}, "film": {"formula": "YMg", "space_group": "Pm-3m", "lattice_lengths_A": [3.802, 3.802, 3.802], "face": "(110)", "cells_in_the_ending": 1, "outer_planes_before_relaxing": "YMg, YMg at 2.7 Å", "on_the_relaxed_bare_face": "each element's outermost atom lies at a depth of 0.0 Å for Mg and 0.3 Å for Y", "note": "The lattice lengths are the unstrained crystal's, and the bare levels the strained film's.", "bare_work_function_eV": 3.81}, "fit": "4 cells of YMg(110) on 5 of Ge₂Sb₂Te₅(0001), with [001] along [1-100], in 78.0 Å² and 130 atoms; the film is strained by −1.4% and −3.4% in the plane and +1.4% along its normal", "values": {"electron_barrier_eV": -0.05, "hole_barrier_eV": 0.39, "work_of_separation_J_per_m2": 1.64, "shortest_distance_across_A": 2.62, "interface_dipole_eV": -0.46}, "standard_errors": {"electron_barrier_eV": 0.2, "hole_barrier_eV": 0.2, "interface_dipole_eV": 0.2}, "definitions": {"electron_barrier_eV": "The substrate's conduction edge less the Fermi level.", "hole_barrier_eV": "The Fermi level less the substrate's valence edge.", "work_of_separation_J_per_m2": "The energy to part the interface into two relaxed slabs, with the film still strained.", "shortest_distance_across_A": "The shortest distance between an atom of the substrate and one of the film.", "interface_dipole_eV": "How far joining raises the film's levels against the substrate's, from where a common vacuum level puts them.", "standard_errors": "Rough allowances for tied endings, a field in a slab, charge in r²SCAN's bands or a semimetal's gap on the k-mesh. They aren't statistical, and leave out the method's own error."}, "search": ["the learned potential PET-MAD, with D3's dispersion, relaxed 32 placings, and has a work of separation of 1.74 J/m² for this one", "Ge₂Sb₂Te₅ ends, before relaxing and in one cell of its face, in Te, Sb at 1.7 Å", "YMg ends, before relaxing and in one cell of its face, in YMg, YMg at 2.7 Å"], "other_endings": [], "bonding": "shortest distance across 2.62 Å (Mg–Te, the film's atom first); contacts within 1.17 times their covalent radii and 0.7 Å of both atoms' shortest: Mg–Te 5.1 per nm² at 2.62–2.94 Å, Y–Te 12.8 per nm² at 2.93–3.16 Å", "structure": {"cell_A": [[0.0, 7.35, 0.0], [-10.608, -3.675, 0.0], [0.0, 0.0, 60.48]], "symbols": "Te Sb Te Ge Te Ge Te Sb Te Te Sb Te Ge Te Ge Te Sb Te Te Sb Te Ge Te Ge Te Sb Te Te Sb Te Ge Te Ge Te Sb Te Te Sb Te Ge Te Ge Te Sb Te Te Sb Te Ge Te Ge Te Sb Te Te Sb Te Ge Te Ge Te Sb Te Te Sb Te Ge Te Ge Te Sb Te Te Sb Te Ge Te Ge Te Sb Te Te Sb Te Ge Te Ge Te Sb Te Y Mg Y Mg Y Mg Y Mg Y Mg Y Mg Y Mg Y Mg Y Mg Y Mg Y Mg Y Mg Y Mg Y Mg Y Mg Y Mg Y Mg Y Mg Y Mg Y Mg", "substrate_atoms": 90, "positions_from_the_learned_potential_A": [[-6.36, 1.23, 7.71], [-8.48, 0.0, 9.41], [-8.48, 2.45, 11.43], [-6.36, 1.22, 13.09], [-8.49, -0.0, 14.81], [-8.49, 2.45, 16.53], [-6.36, 1.22, 18.19], [-8.49, -0.0, 20.21], [-8.49, 2.45, 21.92], [-6.36, 1.22, 25.03], [-8.49, -0.0, 26.73], [-8.49, 2.45, 28.76], [-6.36, 1.22, 30.42], [-8.49, -0.0, 32.14], [-8.49, 2.45, 33.86], [-6.41, 1.22, 35.57], [-8.43, -0.06, 37.37], [-8.4, 2.65, 39.56], [-2.12, 1.23, 7.71], [-4.24, 0.0, 9.41], [-4.24, 2.45, 11.43], [-2.12, 1.22, 13.09], [-4.24, -0.0, 14.81], [-4.24, 2.45, 16.53], [-2.12, 1.22, 18.19], [-4.24, -0.0, 20.21], [-4.24, 2.45, 21.92], [-2.12, 1.22, 25.03], [-4.24, -0.0, 26.73], [-4.24, 2.45, 28.76], [-2.12, 1.22, 30.42], [-4.24, -0.0, 32.14], [-4.24, 2.45, 33.86], [-2.08, 1.22, 35.6], [-4.22, 1.54, 38.94], [-4.24, 4.23, 40.73], [-4.24, 4.9, 7.71], [-6.36, 3.68, 9.41], [-6.36, -1.22, 11.43], [-4.24, 4.9, 13.09], [-6.36, 3.67, 14.81], [-6.36, -1.22, 16.53], [-4.24, 4.9, 18.19], [-6.36, 3.67, 20.21], [-6.36, -1.22, 21.92], [-4.24, 4.9, 25.03], [-6.36, 3.67, 26.73], [-6.36, -1.22, 28.76], [-4.24, 4.9, 30.42], [-6.36, 3.67, 32.14], [-6.36, -1.22, 33.86], [-4.25, 4.81, 35.59], [-6.12, 3.36, 37.52], [-6.4, -1.07, 39.09], [-8.48, -2.45, 7.71], [-10.6, -3.67, 9.41], [-10.61, -1.22, 11.43], [-8.49, -2.45, 13.09], [0.0, 0.0, 14.81], [0.0, 2.45, 16.53], [-8.49, -2.45, 18.19], [0.0, 0.0, 20.21], [0.0, 2.45, 21.92], [-8.49, -2.45, 25.03], [0.0, 0.0, 26.73], [0.0, 2.45, 28.76], [-8.49, -2.45, 30.42], [0.0, 0.0, 32.14], [0.0, 2.45, 33.86], [-8.46, -2.34, 35.54], [-0.05, 7.29, 37.36], [-0.03, 2.65, 39.52], [-10.6, 1.23, 7.71], [-2.12, 3.68, 9.41], [-2.12, 6.13, 11.43], [0.0, 4.9, 13.09], [-2.12, 3.67, 14.81], [-2.12, 6.12, 16.53], [0.0, 4.9, 18.19], [-2.12, 3.67, 20.21], [-2.12, 6.12, 21.92], [0.0, 4.9, 25.03], [-2.12, 3.67, 26.73], [-2.12, 6.12, 28.76], [0.0, 4.9, 30.42], [-2.12, 3.67, 32.14], [-2.12, 6.12, 33.86], [-0.05, 5.01, 35.54], [-2.33, 3.39, 37.54], [-2.06, 6.32, 39.16], [-1.51, 4.37, 52.6], [-9.46, -1.14, 52.77], [-9.46, 0.69, 50.05], [-1.5, 2.53, 49.95], [-1.51, 4.37, 47.29], [-9.46, -1.14, 47.29], [-9.5, 0.7, 44.73], [-1.5, 2.48, 44.35], [-1.46, 4.41, 41.63], [-9.45, -0.98, 42.2], [-6.81, 0.69, 52.6], [-4.16, -1.14, 52.77], [-4.16, 0.69, 50.05], [-6.81, -1.14, 49.95], [-6.81, 0.69, 47.29], [-4.16, -1.14, 47.29], [-4.14, 0.68, 44.82], [-6.78, -1.04, 44.36], [-6.85, 0.77, 41.43], [-4.09, -0.79, 42.2], [-1.51, 0.69, 52.6], [-9.46, 2.53, 52.77], [-9.46, -2.98, 50.05], [-1.5, 6.21, 49.95], [-1.51, 0.69, 47.29], [-9.46, 2.53, 47.29], [-9.42, -2.97, 44.67], [-1.53, 6.25, 44.38], [-1.21, 0.68, 41.51], [-9.41, 2.43, 42.24], [-6.81, 4.37, 52.6], [-4.16, 2.53, 52.77], [-4.16, 4.37, 50.05], [-6.81, 2.53, 49.95], [-6.81, 4.37, 47.29], [-4.16, 2.53, 47.29], [-4.18, 4.35, 44.53], [-6.8, 2.45, 44.34], [-6.99, 4.47, 41.65], [-4.03, 2.05, 42.18]], "relaxed_positions_A": [[-6.36, 1.23, 7.71], [-8.48, 0.0, 9.41], [-8.48, 2.45, 11.43], [-6.36, 1.22, 13.09], [-8.49, 0.0, 14.81], [-8.49, 2.45, 16.53], [-6.36, 1.22, 18.19], [-8.49, 0.0, 20.21], [-8.49, 2.45, 21.92], [-6.36, 1.22, 25.03], [-8.49, 0.0, 26.73], [-8.49, 2.45, 28.76], [-6.36, 1.22, 30.42], [-8.49, 0.0, 32.14], [-8.49, 2.45, 33.86], [-6.41, 1.23, 35.53], [-8.46, -0.05, 37.41], [-8.3, 2.59, 39.49], [-2.12, 1.23, 7.71], [-4.24, 0.0, 9.41], [-4.24, 2.45, 11.43], [-2.12, 1.22, 13.09], [-4.24, 0.0, 14.81], [-4.24, 2.45, 16.53], [-2.12, 1.22, 18.19], [-4.24, 0.0, 20.21], [-4.24, 2.45, 21.92], [-2.12, 1.22, 25.03], [-4.24, 0.0, 26.73], [-4.24, 2.45, 28.76], [-2.12, 1.22, 30.42], [-4.24, 0.0, 32.14], [-4.24, 2.45, 33.86], [-2.08, 1.24, 35.55], [-4.24, 1.38, 38.82], [-4.24, 4.26, 40.72], [-4.24, 4.9, 7.71], [-6.36, 3.68, 9.41], [-6.36, -1.22, 11.43], [-4.24, 4.9, 13.09], [-6.36, 3.67, 14.81], [-6.36, -1.22, 16.53], [-4.24, 4.9, 18.19], [-6.36, 3.67, 20.21], [-6.36, -1.22, 21.92], [-4.24, 4.9, 25.03], [-6.36, 3.67, 26.73], [-6.36, -1.22, 28.76], [-4.24, 4.9, 30.42], [-6.36, 3.67, 32.14], [-6.36, -1.22, 33.86], [-4.25, 4.87, 35.51], [-6.06, 3.32, 37.53], [-6.51, -1.12, 39.16], [-8.48, -2.45, 7.71], [-10.6, -3.67, 9.41], [-10.61, -1.22, 11.43], [-8.49, -2.45, 13.09], [0.0, 0.0, 14.81], [0.0, 2.45, 16.53], [-8.49, -2.45, 18.19], [0.0, 0.0, 20.21], [0.0, 2.45, 21.92], [-8.49, -2.45, 25.03], [0.0, 0.0, 26.73], [0.0, 2.45, 28.76], [-8.49, -2.45, 30.42], [0.0, 0.0, 32.14], [0.0, 2.45, 33.86], [-8.45, -2.32, 35.51], [-0.02, 7.3, 37.41], [-0.12, 2.59, 39.46], [-10.6, 1.23, 7.71], [-2.12, 3.68, 9.41], [-2.12, 6.13, 11.43], [0.0, 4.9, 13.09], [-2.12, 3.67, 14.81], [-2.12, 6.12, 16.53], [0.0, 4.9, 18.19], [-2.12, 3.67, 20.21], [-2.12, 6.12, 21.92], [0.0, 4.9, 25.03], [-2.12, 3.67, 26.73], [-2.12, 6.12, 28.76], [0.0, 4.9, 30.42], [-2.12, 3.67, 32.14], [-2.12, 6.12, 33.86], [-0.05, 5.03, 35.51], [-2.4, 3.32, 37.56], [-1.96, 6.29, 39.22], [-1.52, 4.35, 52.58], [-9.47, -1.16, 52.75], [-9.47, 0.67, 50.04], [-1.51, 2.51, 49.93], [-1.52, 4.35, 47.28], [-9.48, -1.17, 47.28], [-9.51, 0.67, 44.65], [-1.52, 2.48, 44.39], [-1.44, 4.36, 41.66], [-9.43, -1.01, 42.1], [-6.82, 0.67, 52.58], [-4.17, -1.16, 52.75], [-4.17, 0.67, 50.04], [-6.82, -1.17, 49.93], [-6.82, 0.67, 47.28], [-4.17, -1.17, 47.28], [-4.17, 0.66, 44.79], [-6.8, -1.09, 44.4], [-6.84, 0.74, 41.57], [-4.06, -0.82, 42.15], [-1.52, 0.67, 52.58], [-9.47, 2.51, 52.75], [-9.47, -3.0, 50.04], [-1.51, 6.18, 49.93], [-1.52, 0.67, 47.28], [-9.48, 2.51, 47.28], [-9.44, -2.99, 44.6], [-1.54, 6.21, 44.41], [-1.18, 0.65, 41.63], [-9.41, 2.39, 42.14], [-6.82, 4.35, 52.58], [-4.17, 2.51, 52.75], [-4.17, 4.35, 50.04], [-6.82, 2.51, 49.93], [-6.82, 4.35, 47.28], [-4.17, 2.51, 47.28], [-4.21, 4.32, 44.45], [-6.83, 2.45, 44.39], [-7.0, 4.39, 41.68], [-4.0, 2.05, 42.11]], "largest_force_eV_per_A": 0.041}, "notes_on_the_results": {"warnings": ["The Fermi level has reached r²SCAN's own conduction band, whose carriers hold it back, so the barriers are less sure. The edges are read just behind the relaxed atoms.", "A negative barrier's size isn't reliable, since the edges were corrected after the charge had settled, and the k-mesh misses the band's extremum. It means that there is little or no barrier, and that the other is about the gap.", "The joined cell has rearranged, moving an atom of Te in Ge₂Sb₂Te₅ by 2.3 Å, and another search could end elsewhere.", "The crystals have begun to react or mix, and the values include that. These atoms have lost at least half of their shortest bonds to their own crystal, and are bonded to the other: 1 Sb of Ge₂Sb₂Te₅ (from Te to Y)."]}, "run_times": ["structure search with the learned potential PET-MAD and D3 (130 atoms): 177 s on 16 vCPUs (AMD EPYC).", "r²SCAN+rVV10 potentials and edges of a bulk crystal in our DFT code (9 atoms): 9 s on 16 vCPUs (AMD EPYC).", "HSE06 band edges of a bulk crystal in our DFT code (9 atoms): 17 s on 16 vCPUs (AMD EPYC).", "r²SCAN+rVV10 relaxation of a slab in our DFT code, 3 runs (40 to 130 atoms): 34 to 432 s each on 16 vCPUs (AMD EPYC, Intel Xeon).", "r²SCAN+rVV10 single point of a slab in our DFT code (130 atoms): 303 s on 60 vCPUs (Intel Xeon).", "r²SCAN+rVV10 single point of a slab in our DFT code, 2 runs (40 to 90 atoms): 45 to 289 s each on 16 vCPUs (AMD EPYC)."]}